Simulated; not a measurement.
{"formula": "Y4ZnSn3", "space_group": "Pmm2", "property": "magnetic ground state among collinear orders", "method": {"name": "r²SCAN", "program": "dft", "known_error": "On metals with no moment on V to Ni or in an f shell in our tests, it told rightly whether a magnet has a net moment or is an antiferromagnet in 4 of 7, gave moments to 7 of 18 that have no magnetic order, and made weak magnets' moments several times too large. Its competing phases and elements may have used any of our builds. Put on one zero, their energies agreed within 0.13 meV per atom in nine of ten, but about one magnetic run in fifty ended in another state."}, "notes": ["The moments are spins alone, and a site's is that within a sphere whose radius is about 0.4 of its atom's shortest bond.", "A label such as Y1 counts that element's sites, in the structure's order.", "The values with spin–orbit coupling rest on a further run, with no atom moved and the spins started along c. All the others leave it out."], "caution": "Some of these results are doubtful; see the notes after them.", "values": {"magnetic_order": "ferromagnetic", "kind_of_order_is_decided_in_this_method": false, "net_moment_μB_per_formula_unit": 0.43, "magnetisation_T": 0.023, "site_moments_μB": {"Y1": 0.06, "Y4": 0.08}, "spin_polarisation_at_fermi_level_percent": -2, "with_spin_orbit": {"net_spin_moment_μB_per_formula_unit": 0.65}, "without_it_on_the_same_k_points": {"net_spin_moment_μB_per_formula_unit": 0.65}, "list_of_orders": [{"order": "parallel spins", "energy_meV_per_magnetic_atom": 0}, {"order": "no moments", "energy_meV_per_magnetic_atom": 5.6}]}, "structure": {"cell": {"a": 4.269, "b": 4.437, "c": 11.315}, "sites": [["Y", "1a", 0, 0, 0], ["Y", "1b", 0, 0.5, 0.512], ["Y", "1c", 0.5, 0, 0.2823], ["Y", "1d", 0.5, 0.5, 0.7803], ["Zn", "1a", 0, 0, 0.7247], ["Sn", "1b", 0, 0.5, 0.2385], ["Sn", "1c", 0.5, 0, 0.5669], ["Sn", "1d", 0.5, 0.5, 0.0538]], "relaxed_in": "r²SCAN", "starting_structure": "a guess, made by putting other elements into a known structure and scaling its cell"}, "ground_state": {"method": "r²SCAN", "program": "dft", "energy_above_hull_meV_per_atom": 63}, "notes_on_the_results": {"notes": ["By their coarse meshes of k-points, the list's energies can be several meV off.", "The polarisation is averaged over about 0.1 eV, and is negative since it favours the minority spin.", "The magnetic order is undecided, since a rougher run with opposed spins, which are slight within the atomic spheres, ended near or below parallel spins and wasn't followed up. The values are for the lowest of the other states. DFT often gives a metal weak moments that the real one lacks, so this one's may not be real.", "No state is clearly lower than this one, of those found from seven collinear starts. The list's distances and energies, per magnetic atom, are from rougher runs with fewer k-points, on the structure relaxed from parallel spins. With the full k-points, and relaxed only where that promised a gain, the best other state lies 5.2 meV per magnetic atom higher. One rougher run, whose opposed spins are slight within the atomic spheres, ended 0.8 meV per magnetic atom above parallel spins, and isn't counted among the other states. So parallel spins may lead by less or not at all. The atoms that count as magnetic here are half of the Y.", "Its states at the Fermi level have no value with spin–orbit coupling, since the ground state and the further runs with it and without it don't all have the same net moment, which may or may not be the coupling's doing."]}}